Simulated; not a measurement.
{"series": "Pairs of F on a site of O with a defect on a site of Be in wurtzite BeO, at the charge +1", "what_changes": "the partner", "about": "These values are gathered from the members' own records, and the series may have further members that aren't given here. A pair of members is compared in the methods that have both. The methods disagree on it if two put it in opposite orders, each by more than any stated margin, and it's otherwise too close to tell if one is within that margin. Signs are counted likewise. A percentage is null where the mean size is within the margin. Agreement between methods doesn't show that they're right.", "quantities": [{"quantity": "the relaxation volume with the Fermi level tied to the conduction band's edge, in Å³", "methods_and_checks": ["Plane-wave PAW DFT, from supercells' stresses, with each method on its own lattice. Against measurements, and as a share of their mean size, HSE06 missed the volumes of 12 dopants in Si, Ge, GaAs and diamond by 20% on average, the pressure shifts of 16 levels in Si, Ge, GaAs and InP by 19%, and the traceless dipoles of 6 defects in Si and diamond by 26%, with every clear sign right. Most of those levels' shifts are largely the band's own. No other host was checked, and so no oxide or nitride."], "members": [{"member": "B on a site of Be", "HSE06": 11.0, "DD-r²SCAN": 11.0, "r²SCAN": 10.9}, {"member": "Li on a site of Be", "HSE06": 14.6, "DD-r²SCAN": 14.7, "HSEsol": 14.1}, {"member": "a vacancy of Be", "HSE06": 10.8, "DD-r²SCAN": 11.6, "r²SCAN": 10.4, "HSEsol": 10.2}], "agreement": {"margin": 0.7, "all methods": {"on_each_member's_sign": {"agree": 3, "disagree": 0}, "on_each_pair's_order": {"agree": 2, "disagree": 0, "too_close_to_tell": 1}}, "DD-r²SCAN against HSE06": {"on_each_member's_sign": {"agree": 3, "disagree": 0}, "on_each_pair's_order": {"agree": 2, "disagree": 0, "too_close_to_tell": 1}, "mean_difference": 0.3, "mean_absolute_difference_as_percent_of_the_mean_size": 2.5, "mean_absolute_difference_in_changes_between_members_as_percent_of_their_mean_size": 21.1}, "r²SCAN against HSE06": {"on_each_member's_sign": {"agree": 2, "disagree": 0}, "on_each_pair's_order": {"agree": 0, "disagree": 0, "too_close_to_tell": 1}, "mean_difference": -0.25, "mean_absolute_difference_as_percent_of_the_mean_size": 2.3, "mean_absolute_difference_in_changes_between_members_as_percent_of_their_mean_size": null}, "HSEsol against HSE06": {"on_each_member's_sign": {"agree": 2, "disagree": 0}, "on_each_pair's_order": {"agree": 1, "disagree": 0}, "mean_difference": -0.55, "mean_absolute_difference_as_percent_of_the_mean_size": 4.3, "mean_absolute_difference_in_changes_between_members_as_percent_of_their_mean_size": 2.6}}}]}